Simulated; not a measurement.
{"series": "Ordered monolayers: R = 11-hydroxyundecyl; bare TiN(100); 3.74 molecules per nm²", "what_changes": "the head", "about": "These values are gathered from the members' own records, and the series may have further members that aren't given here. A pair of members is compared in the methods that have both. The methods disagree on it if two put it in opposite orders, each by more than any stated margin, and it's otherwise too close to tell if one is within that margin. Signs are counted likewise. A percentage is null where the mean size is within the margin. Agreement between methods doesn't show that they're right.", "quantities": [{"quantity": "the energy of the equation, per molecule, in eV", "methods_and_checks": ["Plane-wave PAW DFT in VASP 6.6.1, at 0 K with no vibrations. rev-vdW-DF2 relaxed the structures, and r²SCAN+rVV10, optB88-vdW and BEEF-vdW are single points on those. These calculations missed our marks against measured monolayers, as their changes of work function are off by 69 to 87%, mostly too negative, and their energies are unchecked. A second, harder search of 55 random layers found a packing over 0.1 eV lower for 3 of them, by up to 0.3 eV (16%). It moved their changes of work function, which depend strongly on the packing, by about 0.14 eV (12%) on average, and by up to 1.6 eV."], "members": [{"member": "R–COOH → RCOO* + ½ H₂", "rev-vdW-DF2": -3.22, "r²SCAN+rVV10": -3.5, "optB88-vdW": -3.78, "BEEF-vdW": -2.89}, {"member": "R–PO(OH)₂ → RPO₃H* + ½ H₂", "rev-vdW-DF2": -3.98, "r²SCAN+rVV10": -4.36, "optB88-vdW": -4.58, "BEEF-vdW": -3.35}, {"member": "R–SH → RS* + ½ H₂", "rev-vdW-DF2": -2.08, "r²SCAN+rVV10": -2.31, "optB88-vdW": -2.56, "BEEF-vdW": -1.4}], "agreement": {"margin": 0.1, "all methods": {"on_each_member's_sign": {"agree": 3, "disagree": 0}, "on_each_pair's_order": {"agree": 3, "disagree": 0}}, "r²SCAN+rVV10 against rev-vdW-DF2": {"on_each_member's_sign": {"agree": 3, "disagree": 0}, "on_each_pair's_order": {"agree": 3, "disagree": 0}, "mean_difference": -0.297, "mean_absolute_difference_as_percent_of_the_mean_size": 9.6, "mean_absolute_difference_in_changes_between_members_as_percent_of_their_mean_size": 7.9}, "optB88-vdW against rev-vdW-DF2": {"on_each_member's_sign": {"agree": 3, "disagree": 0}, "on_each_pair's_order": {"agree": 3, "disagree": 0}, "mean_difference": -0.547, "mean_absolute_difference_as_percent_of_the_mean_size": 17.7, "mean_absolute_difference_in_changes_between_members_as_percent_of_their_mean_size": 6.3}, "BEEF-vdW against rev-vdW-DF2": {"on_each_member's_sign": {"agree": 3, "disagree": 0}, "on_each_pair's_order": {"agree": 3, "disagree": 0}, "mean_difference": 0.547, "mean_absolute_difference_as_percent_of_the_mean_size": 17.7, "mean_absolute_difference_in_changes_between_members_as_percent_of_their_mean_size": 18.4}}}, {"quantity": "the change of work function, in eV", "methods_and_checks": ["Plane-wave PAW DFT in VASP 6.6.1, at 0 K with no vibrations. rev-vdW-DF2 relaxed the structures, and r²SCAN+rVV10, optB88-vdW and BEEF-vdW are single points on those. These calculations missed our marks against measured monolayers, as their changes of work function are off by 69 to 87%, mostly too negative, and their energies are unchecked. A second, harder search of 55 random layers found a packing over 0.1 eV lower for 3 of them, by up to 0.3 eV (16%). It moved their changes of work function, which depend strongly on the packing, by about 0.14 eV (12%) on average, and by up to 1.6 eV."], "members": [{"member": "R–COOH → RCOO* + ½ H₂", "rev-vdW-DF2": 0.61, "r²SCAN+rVV10": 0.72, "optB88-vdW": 0.66, "BEEF-vdW": 0.75}, {"member": "R–PO(OH)₂ → RPO₃H* + ½ H₂", "rev-vdW-DF2": 1.04, "r²SCAN+rVV10": 1.18, "optB88-vdW": 1.09, "BEEF-vdW": 1.17}, {"member": "R–SH → RS* + ½ H₂", "rev-vdW-DF2": 0.79, "r²SCAN+rVV10": 0.98, "optB88-vdW": 0.85, "BEEF-vdW": 0.93}], "agreement": {"margin": 0.3, "all methods": {"on_each_member's_sign": {"agree": 3, "disagree": 0}, "on_each_pair's_order": {"agree": 1, "disagree": 0, "too_close_to_tell": 2}}, "r²SCAN+rVV10 against rev-vdW-DF2": {"on_each_member's_sign": {"agree": 3, "disagree": 0}, "on_each_pair's_order": {"agree": 1, "disagree": 0, "too_close_to_tell": 2}, "mean_difference": 0.147, "mean_absolute_difference_as_percent_of_the_mean_size": 18.0, "mean_absolute_difference_in_changes_between_members_as_percent_of_their_mean_size": null}, "optB88-vdW against rev-vdW-DF2": {"on_each_member's_sign": {"agree": 3, "disagree": 0}, "on_each_pair's_order": {"agree": 1, "disagree": 0, "too_close_to_tell": 2}, "mean_difference": 0.0533, "mean_absolute_difference_as_percent_of_the_mean_size": 6.6, "mean_absolute_difference_in_changes_between_members_as_percent_of_their_mean_size": null}, "BEEF-vdW against rev-vdW-DF2": {"on_each_member's_sign": {"agree": 3, "disagree": 0}, "on_each_pair's_order": {"agree": 1, "disagree": 0, "too_close_to_tell": 2}, "mean_difference": 0.137, "mean_absolute_difference_as_percent_of_the_mean_size": 16.8, "mean_absolute_difference_in_changes_between_members_as_percent_of_their_mean_size": null}}}]}